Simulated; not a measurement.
{"material": "P4/mmm MnPt(001) on I-42d ZnSiAs₂(100)", "family": "metals on semiconductors and insulators", "design": {"substrate": "ZnSiAs2", "film": "MnPt", "fit": 1}, "method": "One abrupt interface between two stoichiometric slabs in vacuum, at 0 K, with the film strained to the substrate. Indices are on the axes of each space group's standard setting. Each crystal was relaxed beforehand in r²SCAN+rVV10 in VASP. The learned potential PET-MAD ranked its faces and endings, and with D3 chose the arrangement, and but for magnetic metals and some other magnets set the film's thinning and inner displacements and each slab's far face, which DFT holds as they are. r²SCAN+rVV10 in our DFT code (PAW, 480 eV, dipole correction) relaxed up to 6 Å on each side of the interface, and the same atoms of each slab alone, for up to three pairs of endings. The values are those of the pair with the highest work of separation less the cost of its two cuts, which is the potential's less what the bare slabs gain in DFT. Band edges are those of the unstrained bulk crystals in HSE06, plus any spin–orbit shift from r²SCAN in VASP, lined up by the atoms' potentials in each slab's middle, and followed to the interface along any field there.", "check_against_measurements": {"summary": "The barriers were compared with published measurements on 249 pairs, whatever face was measured and with a pair's two barriers related by its measured gap, and were 0.45 eV off for electrons and 0.53 for holes (root mean square), with the largest misses on wide gaps. Their differences between two substrates under one metal beat predicting none, though for electrons only narrowly without the gaps of over 5 eV, but those between two metals on one substrate didn't: they were 0.44 eV off against 0.38, though 70% of those measured at 0.2 eV or more had the right sign. The works were compared with those of 62 pairs, mostly from liquid drops on ceramics or glass and then raised by 28% (the median by which the solid metals' calculated surface energies exceed their liquids' measured surface tensions), and were 0.76 J/m² too high on average, most of all on nitrides, SiC and diamond, and their differences were worse than predicting none (1.04 against 0.54 J/m²). The dipole is unchecked. Where two metals' barriers were calculated to differ by 0.65 eV or more, the measured difference was typically a third of that, so a ranking of metals is the calculation's, and may not hold in real contacts. The 25 electron barriers that were calculated at 0.6 eV or less, with 1.5 eV or more for holes, were 0.5 eV too low on average. About a fifth of the library was added after this comparison: most of its magnets, ordered alloys and semimetals, every crystal of over 24 atoms, and those with Pr, Nd or a noble gas. Eleven electron barriers with those metals, seven of them Cr's, were then 0.77 eV off, or 0.43 without Cr on BN, which was 2.2 eV too low. Three more were stopped unfinished.", "properties": {"electron barrier": {"bar": "missed, with an error in a change of substrate of 0.63 eV, against a bar of 0.40 and 1.31 for predicting no change", "least_change_taken_as_resolved": "0.65 eV"}, "hole barrier": {"bar": "missed, with an error in a change of substrate of 0.80 eV, against a bar of 0.40 and 1.71 for predicting no change", "least_change_taken_as_resolved": "0.8 eV"}}, "failed": {"a barrier's change between two metals on one substrate": "an error of 0.44 eV, against a bar of 0.40 and 0.38 for predicting no change", "work of separation": "an error in a change of 1.04 J/m², against a bar of 0.45 and 0.54 for predicting no change"}}, "warnings": ["r²SCAN often makes a magnetic metal's moments too large, as it may MnPt's.", "Nothing tests how far the two crystals would react in time, or whether this interface could be grown. Other faces, endings or oxygen contents can give very different values."], "caution": "Some of these results are doubtful; see the notes after them.", "substrate": {"formula": "ZnSiAs2", "space_group": "I-42d", "lattice_lengths_A": [5.592, 5.592, 10.902], "face": "(100)", "cells_in_the_ending": 1, "outer_planes_before_relaxing": "As₂, Zn₂Si₂ at 1.4 Å, As₄ at 2.8 Å (the cut goes through a plane of As₄, and leaves it partly filled, with As₂)", "on_the_relaxed_bare_face": "each element's outermost atom lies at a depth of 0.0 Å for As, 1.5 Å for Si and 1.6 Å for Zn", "hse06_gap_eV": 1.69, "r2scan_rvv10_gap_without_spin_orbit_coupling_eV": 1.37, "spin_orbit_coupling_included": true, "bare_ionisation_energy_eV": 5.29, "bare_electron_affinity_eV": 3.59}, "film": {"formula": "MnPt", "space_group": "P4/mmm", "lattice_lengths_A": [2.826, 2.826, 3.649], "face": "(001)", "cells_in_the_ending": 1, "outer_planes_before_relaxing": "Pt₂, Mn₂ at 1.8 Å", "on_the_relaxed_bare_face": "each element's outermost atom lies at a depth of 0.0 Å for Pt and 1.8 Å for Mn", "note": "The lattice lengths are the unstrained crystal's, and the bare levels the strained film's.", "bare_work_function_eV": 5.2}, "fit": "4 cells of MnPt(001) on 1 of ZnSiAs₂(100), with [010] along [010], in 61.0 Å² and 128 atoms; the film is strained by −1.1% and −3.5% in the plane and +2.5% along its normal", "values": {"electron_barrier_eV": 1.46, "hole_barrier_eV": 0.23, "work_of_separation_J_per_m2": 2.14, "shortest_distance_across_A": 2.39, "interface_dipole_eV": 0.14}, "standard_errors": {}, "definitions": {"electron_barrier_eV": "The substrate's conduction edge less the Fermi level.", "hole_barrier_eV": "The Fermi level less the substrate's valence edge.", "work_of_separation_J_per_m2": "The energy to part the interface into two relaxed slabs, with the film still strained.", "shortest_distance_across_A": "The shortest distance between an atom of the substrate and one of the film.", "interface_dipole_eV": "How far joining raises the film's levels against the substrate's, from where a common vacuum level puts them."}, "search": ["the learned potential PET-MAD, with D3's dispersion, relaxed 32 placings of 2 pairs of endings, and has a work of separation of 1.93 J/m² for this one", "ZnSiAs₂ ends, before relaxing and in one cell of its face, in As₂, Zn₂Si₂ at 1.4 Å, As₄ at 2.8 Å (the cut goes through a plane of As₄, and leaves it partly filled, with As₂)", "MnPt ends, before relaxing and in one cell of its face, in Pt₂, Mn₂ at 1.8 Å", "the potential has no spin, and was given V in place of Mn", "in the search, magnetic MnPt kept its bulk's structure throughout"], "other_endings": ["in the same DFT with MnPt ending in Mn₂, Pt₂ at 1.8 Å, which ranks 0.39 J/m² behind: electron barrier 1.19 eV, hole barrier 0.50 eV, dipole −0.10 eV and work of separation 1.86 J/m², with a bare work function of 4.69 eV for MnPt and Mn–As nearest across (its joined cell's furthest atom, of As, moved 2.92 Å; less sure, for a rearranged joined cell, the start of a reaction or of mixing and an unsettled relaxation)"], "bonding": "shortest distance across 2.39 Å (Pt–Si, the film's atom first); contacts within 1.17 times their covalent radii and 0.7 Å of both atoms' shortest: Pt–Si 4.9 per nm² at 2.39–2.82 Å, Pt–As 13.1 per nm² at 2.43–2.65 Å, Pt–Zn 8.2 per nm² at 2.56–2.85 Å", "magnetism": ["bulk MnPt is antiferromagnetic, with 4.0 µB on Mn, which came lowest from 6 collinear starts in VASP's r²SCAN before it was relaxed, by 72 meV for each magnetic atom; longer and non-collinear orders weren't tried, and the real crystal's may differ", "in our DFT code's spheres, which differ from VASP's, its magnetic atoms nearest the interface have 3.8 to 4.0 µB on Mn, against 3.9 µB on Mn at the bare face; inside the slab they have 3.9 to 4.0 µB on Mn", "MnPt's cells are counted as magnetic ones, and its slab's moments needn't cancel", "with spins started as in the bulk, the joined cell has 0.3 µB, and its parts 0.0"], "moments_of_the_structures_atoms_bohr_magnetons": [0.0, -0.0, 0.0, -0.0, -0.0, -0.0, -0.0, -0.0, 0.0, -0.0, -0.0, -0.0, -0.0, -0.0, 0.0, -0.0, 0.0, -0.0, -0.0, -0.0, -0.0, -0.0, -0.0, 0.0, 0.0, -0.0, -0.0, -0.0, 0.0, 0.0, -0.0, 0.0, -0.0, 0.0, 0.0, 0.0, 0.0, 0.0, 0.0, 0.0, 0.0, -0.0, 0.0, -0.0, 0.0, -0.0, 0.0, 0.0, -0.0, 0.0, -0.0, 0.0, -0.01, -0.0, -0.01, 0.01, 0.01, -0.01, -0.01, 0.02, 0.03, -0.02, -0.01, -0.02, 4.21, -4.22, 0.0, -0.0, 3.97, -3.97, -0.0, 0.0, 3.95, -3.96, -0.01, 0.01, 3.96, -3.93, 0.04, 0.02, 4.22, -4.21, 0.0, -0.0, 3.97, -3.97, -0.0, 0.0, 3.95, -3.96, -0.0, 0.0, 3.92, -3.85, -0.0, 0.01, 4.22, -4.22, 0.0, 0.0, 3.97, -3.97, -0.0, 0.0, 3.95, -3.96, -0.0, 0.0, 3.91, -3.9, 0.02, 0.03, 4.22, -4.22, 0.0, -0.0, 3.97, -3.97, -0.0, -0.0, 3.94, -3.95, -0.01, -0.0, 3.93, -3.87, 0.01, -0.01], "structure": {"cell_A": [[5.592, 0.0, 0.0], [0.0, 10.902, 0.0], [0.0, 0.0, 50.4]], "symbols": "As As Zn Zn Si Si As As As As Zn Zn Si Si As As As As Zn Zn Si Si As As As As Zn Zn Si Si As As As As Zn Zn Si Si As As As As Zn Zn Si Si As As As As Zn Zn Si Si As As As As Zn Zn Si Si As As Mn Mn Pt Pt Mn Mn Pt Pt Mn Mn Pt Pt Mn Mn Pt Pt Mn Mn Pt Pt Mn Mn Pt Pt Mn Mn Pt Pt Mn Mn Pt Pt Mn Mn Pt Pt Mn Mn Pt Pt Mn Mn Pt Pt Mn Mn Pt Pt Mn Mn Pt Pt Mn Mn Pt Pt Mn Mn Pt Pt Mn Mn Pt Pt", "substrate_atoms": 64, "positions_from_the_learned_potential_A": [[1.09, 0.59, 6.99], [4.82, 9.71, 7.14], [2.11, 6.35, 8.78], [0.36, 2.21, 8.65], [2.85, 10.7, 8.47], [0.4, 8.13, 8.62], [1.54, 9.56, 10.06], [4.31, 6.88, 9.79], [4.02, 1.4, 9.8], [1.39, 4.14, 9.82], [5.53, 0.07, 11.26], [2.88, 8.11, 11.35], [5.54, 5.44, 11.22], [2.77, 2.78, 11.24], [4.19, 4.09, 12.59], [1.47, 1.36, 12.66], [1.33, 6.81, 12.66], [4.19, 9.54, 12.73], [2.8, 5.45, 14.06], [5.59, 2.73, 14.06], [2.8, 10.9, 14.06], [5.59, 8.18, 14.06], [1.4, 9.54, 15.38], [4.26, 6.81, 15.45], [4.12, 1.36, 15.45], [1.4, 4.09, 15.53], [5.59, 10.9, 16.85], [2.8, 8.18, 16.85], [5.59, 5.45, 16.85], [2.8, 2.73, 16.85], [4.19, 4.09, 18.18], [1.47, 1.36, 18.25], [1.33, 6.81, 18.25], [4.19, 9.54, 18.32], [2.8, 5.45, 19.65], [5.59, 2.73, 19.65], [2.8, 10.9, 19.65], [5.59, 8.18, 19.65], [1.4, 9.54, 20.98], [4.26, 6.81, 21.05], [4.12, 1.36, 21.05], [1.4, 4.09, 21.12], [5.59, 10.9, 22.44], [2.8, 8.18, 22.44], [5.59, 5.45, 22.44], [2.8, 2.73, 22.44], [4.19, 4.1, 23.78], [1.45, 1.35, 23.84], [1.35, 6.8, 23.84], [4.21, 9.54, 23.85], [2.87, 5.52, 25.29], [5.5, 2.67, 25.26], [2.79, 10.84, 25.2], [0.03, 8.23, 25.2], [1.51, 9.44, 26.59], [4.24, 7.06, 26.7], [3.94, 1.32, 26.71], [1.48, 3.96, 26.59], [0.37, 0.39, 27.76], [4.29, 9.37, 28.48], [0.16, 5.54, 27.71], [2.07, 2.15, 28.15], [4.26, 4.0, 28.71], [1.72, 7.01, 28.66], [1.56, 4.09, 43.41], [4.36, 4.09, 43.41], [2.96, 5.46, 41.54], [2.96, 2.73, 41.54], [1.56, 4.09, 39.67], [4.36, 4.09, 39.67], [2.96, 5.46, 37.8], [2.96, 2.73, 37.8], [1.56, 4.09, 35.93], [4.36, 4.09, 35.93], [2.96, 5.46, 34.06], [2.96, 2.73, 34.06], [1.56, 4.09, 32.19], [4.36, 4.09, 32.19], [2.96, 5.46, 30.32], [2.96, 2.73, 30.32], [1.56, 9.54, 43.41], [4.36, 9.54, 43.41], [2.96, 0.0, 41.54], [2.96, 8.18, 41.54], [1.56, 9.54, 39.67], [4.36, 9.54, 39.67], [2.96, 0.0, 37.8], [2.96, 8.18, 37.8], [1.56, 9.54, 35.93], [4.36, 9.54, 35.93], [2.96, 0.0, 34.06], [2.96, 8.18, 34.06], [1.56, 9.54, 32.19], [4.36, 9.54, 32.19], [2.96, 0.0, 30.32], [2.96, 8.18, 30.32], [4.36, 6.82, 43.41], [1.56, 6.82, 43.41], [0.17, 8.18, 41.54], [0.17, 5.46, 41.54], [4.36, 6.82, 39.67], [1.56, 6.82, 39.67], [0.17, 8.18, 37.8], [0.17, 5.46, 37.8], [4.36, 6.82, 35.93], [1.56, 6.82, 35.93], [0.17, 8.18, 34.06], [0.17, 5.46, 34.06], [4.36, 6.82, 32.19], [1.56, 6.82, 32.19], [0.17, 8.18, 30.32], [0.17, 5.46, 30.32], [4.36, 1.37, 43.41], [1.56, 1.37, 43.41], [0.17, 2.73, 41.54], [0.17, 0.0, 41.54], [4.36, 1.37, 39.67], [1.56, 1.37, 39.67], [0.17, 2.73, 37.8], [0.17, 0.0, 37.8], [4.36, 1.37, 35.93], [1.56, 1.37, 35.93], [0.17, 2.73, 34.06], [0.17, 0.0, 34.06], [4.36, 1.37, 32.19], [1.56, 1.37, 32.19], [0.17, 2.73, 30.32], [0.17, 0.0, 30.32]], "relaxed_positions_A": [[1.09, 0.59, 6.99], [4.82, 9.71, 7.14], [2.11, 6.35, 8.78], [0.36, 2.21, 8.65], [2.85, 10.7, 8.47], [0.4, 8.13, 8.62], [1.54, 9.56, 10.06], [4.31, 6.88, 9.79], [4.02, 1.4, 9.8], [1.39, 4.14, 9.82], [5.53, 0.07, 11.26], [2.88, 8.11, 11.35], [5.54, 5.44, 11.22], [2.77, 2.78, 11.24], [4.19, 4.09, 12.59], [1.47, 1.36, 12.66], [1.33, 6.81, 12.66], [4.19, 9.54, 12.73], [2.8, 5.45, 14.06], [5.59, 2.73, 14.06], [2.8, 10.9, 14.06], [5.59, 8.18, 14.06], [1.4, 9.54, 15.38], [4.26, 6.81, 15.45], [4.12, 1.36, 15.45], [1.4, 4.09, 15.53], [5.59, 10.9, 16.85], [2.8, 8.18, 16.85], [5.59, 5.45, 16.85], [2.8, 2.73, 16.85], [4.19, 4.09, 18.18], [1.47, 1.36, 18.25], [1.33, 6.81, 18.25], [4.19, 9.54, 18.32], [2.8, 5.45, 19.65], [5.59, 2.73, 19.65], [2.8, 10.9, 19.65], [5.59, 8.18, 19.65], [1.4, 9.54, 20.98], [4.26, 6.81, 21.05], [4.12, 1.36, 21.05], [1.4, 4.09, 21.12], [5.59, 10.9, 22.44], [2.8, 8.18, 22.44], [5.59, 5.45, 22.44], [2.8, 2.73, 22.44], [4.19, 4.1, 23.79], [1.45, 1.35, 23.84], [1.34, 6.81, 23.85], [4.21, 9.54, 23.86], [2.87, 5.53, 25.29], [5.51, 2.68, 25.26], [2.8, 10.86, 25.2], [0.03, 8.24, 25.21], [1.53, 9.46, 26.58], [4.23, 7.09, 26.72], [3.92, 1.33, 26.72], [1.49, 3.96, 26.63], [0.32, 0.34, 27.79], [4.25, 9.31, 28.49], [0.17, 5.56, 27.7], [1.99, 2.11, 28.16], [4.25, 4.01, 28.77], [1.73, 7.04, 28.76], [1.57, 4.09, 43.38], [4.36, 4.09, 43.38], [2.96, 5.45, 41.51], [2.96, 2.73, 41.51], [1.57, 4.09, 39.64], [4.36, 4.09, 39.64], [2.96, 5.45, 37.77], [2.96, 2.73, 37.77], [1.57, 4.09, 35.9], [4.36, 4.09, 35.9], [2.97, 5.45, 34.03], [2.96, 2.73, 34.02], [1.55, 4.08, 32.13], [4.39, 4.08, 32.16], [2.97, 5.48, 30.34], [2.91, 2.67, 30.3], [1.57, 9.54, 43.38], [4.36, 9.54, 43.38], [2.96, 0.0, 41.51], [2.96, 8.18, 41.51], [1.57, 9.54, 39.64], [4.36, 9.54, 39.64], [2.96, 0.0, 37.77], [2.96, 8.18, 37.77], [1.57, 9.54, 35.9], [4.36, 9.54, 35.9], [2.96, 0.01, 34.06], [2.96, 8.18, 34.04], [1.57, 9.56, 32.18], [4.37, 9.58, 32.19], [2.96, -0.01, 30.32], [3.01, 8.22, 30.45], [4.36, 6.82, 43.38], [1.57, 6.82, 43.38], [0.17, 8.18, 41.51], [0.17, 5.45, 41.51], [4.36, 6.82, 39.64], [1.57, 6.82, 39.64], [0.17, 8.18, 37.77], [0.17, 5.45, 37.77], [4.36, 6.82, 35.9], [1.57, 6.82, 35.9], [0.17, 8.18, 34.05], [0.17, 5.45, 34.04], [4.39, 6.81, 32.17], [1.55, 6.81, 32.19], [0.19, 8.21, 30.34], [0.18, 5.47, 30.22], [4.36, 1.37, 43.38], [1.57, 1.37, 43.38], [0.17, 2.73, 41.51], [0.17, 0.0, 41.51], [4.36, 1.37, 39.64], [1.57, 1.37, 39.64], [0.17, 2.73, 37.77], [0.17, 0.0, 37.77], [4.36, 1.37, 35.9], [1.57, 1.37, 35.9], [0.17, 2.73, 34.04], [0.17, 0.01, 34.05], [4.36, 1.36, 32.15], [1.56, 1.34, 32.16], [0.17, 2.68, 30.24], [0.15, -0.02, 30.34]], "largest_force_eV_per_A": 0.067}, "notes_on_the_results": {"known_limit": "Against measurements of liquid metals on crystals with a gap, this method's works of separation did worse than predicting no change. They are those of ideal, clean faces, and can be many times the measured ones, above all on diamond, SiC and nitrides. Our DFT code often warns that a k-mesh, which is shifted off Γ, lacks the crystal's symmetry. For 107 bulk crystals with that warning, the HSE06 gaps were within 0.1 eV of VASP's. Its effect on the slabs is untested. ", "warnings": ["ZnSiAs₂'s bare levels, and so the dipole, are those of its partly filled plane, and may be far from a real surface's. So may the line-up, where the crystals hardly bond.", "The joined cell has rearranged, moving an atom of Zn in ZnSiAs₂ by 1.9 Å, and another search could end elsewhere.", "The crystals have begun to react or mix, and the values include that. These atoms have lost at least half of their shortest bonds to their own crystal, and are bonded to the other: 1 Zn of ZnSiAs₂ (from As to Pt) and 1 As of ZnSiAs₂ (from Zn to Pt)."]}, "run_times": ["structure search with the learned potential PET-MAD and D3 (128 atoms): 262 s on 16 vCPUs (Intel Xeon).", "r²SCAN+rVV10 potentials and edges of a bulk crystal in our DFT code (8 atoms): 8 s on 16 vCPUs (AMD EPYC).", "HSE06 band edges of a bulk crystal in our DFT code (8 atoms): 18 s on 16 vCPUs (Intel Xeon).", "r²SCAN+rVV10 relaxation of a slab in our DFT code, 7 runs (64 to 128 atoms): 70 to 3,992 s each on 16 vCPUs (AMD EPYC, Intel Xeon).", "r²SCAN+rVV10 single point of a slab in our DFT code, 2 runs (128 atoms): 326 to 678 s each on 60 vCPUs (AMD EPYC, Intel Xeon).", "r²SCAN+rVV10 single point of a slab in our DFT code, 3 runs (64 atoms): 141 to 285 s each on 16 vCPUs (Intel Xeon)."]}